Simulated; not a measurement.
{"property": "nucleation of a metal on a surface: a small cluster", "metal": "Ir", "atoms": 2, "substrate": "Si(100)-(2×1), with one OH and one H on each dimer, and every OH on the same side of the row", "series": ["Ir clusters on Si(100)-(2×1), with one OH and one H on each dimer, and every OH on the same side of the row, by the number of atoms", "Clusters of 2 atoms on Si(100)-(2×1), with one OH and one H on each dimer, and every OH on the same side of the row, by the metal", "Clusters of 2 Ir atoms, by the substrate"], "slab": "The slab was cut from the bulk crystal, with 7 atomic layers and an H-capped back. The lowest 2 layers and their H are held. Its cell has 84 atoms.", "method": "Plane-wave PAW DFT, with a dipole correction, a 2×2 k-mesh shifted off Γ and 0.03 eV of Gaussian smearing, from which the energies are extrapolated to none. r²SCAN+rVV10 (cutoff 570 eV) chose the structures. PBEsol (510 eV) and rev-vdW-DF2 (510 eV) relaxed those again wherever they give a value, with no wider search. All are on r²SCAN+rVV10's lattice. HSE06+D3(BJ) (510 eV) gives single points on r²SCAN+rVV10's structures. In the DFT code each final energy had a search for lower electronic states with collinear spins, which doesn't try every magnetic order. There is no spin–orbit, zero-point or thermal term, and no vibrations were calculated. The free atom is in each method's lowest state, which needn't be the real atom's.", "search": "The learned potentials PET-MAD-S v1.6.0 and PET-OMat-S v1.0.0 (with D3) and a third one relaxed 430 random, grown and altered starts, and any that split or came within 4.3 Å of its periodic image was dropped. r²SCAN+rVV10 at 450 eV on a 1×1 k-mesh shifted off Γ began to relax 8 of their low structures, and went on with 2, of which 2 had the full settings. A potential also chose some of the relaxations' steps, but every structure here ends on DFT's own forces (at most 0.06 eV/Å, or 0.08 in the other relaxed methods).", "definitions": "On the learned potentials most of this metal's clusters break bonds of this surface, so flat and heaped ones aren't compared. The energies are of the lowest structure that was met by relaxing clusters onto the surface, and include any reaction, so the binding against free atoms is only a lower bound. A positive binding is a gain.", "known_errors": "This method missed our own marks against measurements. In r²SCAN+rVV10, dimers' binding on metals had a median error of 47% (0.09 eV; always guessing the measured median gives 34%), too strong in 6 of 14, with the right sign in 10 of 11 changes over 0.1 eV. Lone atoms' binding, nearly all on metals, had a median error of 26% (0.53 eV; always guessing the measured median gives 15%), too strong in 21 of 26, with the right sign in 48 of 62 changes over 0.1 eV. Whether the flat cluster of six is the lower gave the observed wetting in 50 of 59 pairs, and wrongly said 'wets' in 9 and 'does not wet' in 0, while guessing that metals alone are wetted gets 50. No nitride, silica or passivated face was among these. A search of twice the effort from another seed, on 5 random pairs of this sort, ended over 0.1 eV lower for 3 of 10 structures and as much higher for 1 (by at most 0.6 eV, or 4% of that one's binding against free atoms).", "doubts": ["Some of these results are doubtful; see the notes after them."], "energies_eV": {"binding per atom, against lone adatoms": {"r²SCAN+rVV10": 0.22, "PBEsol": 0.14, "rev-vdW-DF2": 0.42, "HSE06+D3(BJ)": 0.35}, "energy per atom over the bulk metal": {"r²SCAN+rVV10": 1.19, "PBEsol": 0.96, "rev-vdW-DF2": 1.12}, "binding per atom, against free atoms": {"r²SCAN+rVV10": 6.39, "PBEsol": 7.41, "rev-vdW-DF2": 6.59, "HSE06+D3(BJ)": 6.08}}, "agreement_on_the_sign": {"binding per atom, against lone adatoms": "all 4 methods agree"}, "structures_in_r²SCAN+rVV10": {"surface_cell_ang": [[10.87, 0.0], [0.0, 10.87]], "lowest": {"shape": "a line", "distances_between_neighbours_ang": [2.93], "each_atom's_nearest_in_the_slab_ang": ["Si 2.26, Si 2.31, Si 2.31, Si 2.53, Si 2.53", "Si 2.36, Si 2.37, Si 2.42, Si 2.48, Si 2.50"], "heights_over_the_clean_slab's_highest_atom_but_H_ang": [-1.75, -1.96], "slab_bonds_parted": {"Si–Si": 4}, "largest_move_of_a_slab_atom_but_H_ang": 0.87, "atoms'_Hirshfeld_moments_muB": [0.0, 0.0], "moment_of_the_cell_muB": 0.0, "highest_filled_and_lowest_empty_level_on_the_mesh_from_the_vacuum_eV": [-4.61, -4.06], "binding_within_the_cluster_lifted_off_and_frozen_eV": 2.09, "binding_of_that_frozen_cluster_to_the_slab_eV": 10.68, "distance_to_its_periodic_image_ang": 9.0, "atoms_from_its_middle_ang": ["Ir 1.03 -1.04 0.11", "Ir -1.03 1.04 -0.11"], "nearest_slab_atoms_ang": ["Si 0.15 -0.13 -1.77", "Si -1.23 -1.36 0.48", "Si 1.38 1.21 0.52", "Si -1.40 1.40 -2.41", "Si -2.73 2.72 -0.46", "Si 1.15 -3.53 0.47", "Si 3.53 -1.14 0.47", "Si 1.71 -1.71 -2.38", "Si 2.99 -2.99 -0.81"]}}, "states_in_HSE06+D3(BJ)": {"lowest": {"moment_of_the_cell_muB": 0.0, "highest_filled_and_lowest_empty_level_on_the_mesh_from_the_vacuum_eV": [-4.87, -3.93]}, "clean slab": {"band_edges_from_the_vacuum_on_a_2x2_mesh_through_Gamma_eV": [-5.15, -3.41]}}, "lone_adatom": {"binding_against_the_free_atom_eV": {"r²SCAN+rVV10": 6.16, "PBEsol": 7.28, "rev-vdW-DF2": 6.17, "HSE06+D3(BJ)": 5.73}, "in_r²SCAN+rVV10": {"each_atom's_nearest_in_the_slab_ang": ["Si 2.27, Si 2.29, Si 2.35, Si 2.39, Si 2.48, Si 2.57"], "heights_over_the_clean_slab's_highest_atom_but_H_ang": [-1.79], "slab_bonds_parted": {"Si–Si": 1}, "largest_move_of_a_slab_atom_but_H_ang": 0.63, "bader_charge_e": -2.14, "atoms'_Hirshfeld_moments_muB": [0.1], "moment_of_the_cell_muB": 1.0, "highest_filled_and_lowest_empty_level_on_the_mesh_from_the_vacuum_eV": [-4.35, -3.92]}}, "free_atom's_unpaired_electrons": {"r²SCAN+rVV10": 3.0, "PBEsol": 3.0, "rev-vdW-DF2": 3.0, "HSE06+D3(BJ)": 3.0}, "bulk_metal_cohesive_energy_eV": {"r²SCAN+rVV10": 7.58, "PBEsol": 8.38, "rev-vdW-DF2": 7.71}, "clean_slab_in_r²SCAN+rVV10": {"band_edges_from_the_vacuum_on_a_2x2_mesh_through_Gamma_eV": [-4.86, -3.55]}, "notes_on_the_results": {"doubts": ["The lone adatom lies 1.8 Å below the slab's highest atom but H, and so in the surface or a hollow of it.", "An atom of the lowest cluster lies 2.0 Å below the slab's highest atom but H, and so in the surface or a hollow of it.", "The cluster that the energies use lies wholly beneath the slab's top layer, so they say nothing of how the metal binds to this surface or wets it.", "On the learned potentials, bonds of the slab parted under 100% of the clusters of four that were let down on it. Such structures are many, so a lower one may well have been missed, for the lone adatom too."]}, "run_times": ["relaxations with a learned potential, and not DFT, 3 runs (85 to 86 atoms): 10 to 31 s each on one shared H100.", "search for a cluster's structures on the learned potential PET-MAD-S v1.6.0, 2 runs (85 to 86 atoms): 805 to 1,120 s each on 8 vCPUs (AMD EPYC, Intel Xeon).", "search for a cluster's structures on the learned potential PET-OMat-S v1.0.0, 2 runs (85 to 86 atoms): 782 to 1,086 s each on 8 vCPUs (Intel Xeon).", "r²SCAN+rVV10 points of a first look at a cluster, in the DFT code, 12 runs (85 to 86 atoms): 118 to 282 s each on 8 vCPUs (AMD EPYC 9755, Intel Xeon).", "r²SCAN+rVV10 points of a first look at a cluster (first steps chosen on PET-MAD-S v1.6.0, corrected to them), in the DFT code, 2 runs (85 to 86 atoms): 307 to 568 s each on 8 vCPUs (AMD EPYC 9755, Intel Xeon).", "r²SCAN+rVV10 points of a first look at a cluster (first steps chosen on PET-OMat-S v1.0.0, corrected to them), in the DFT code, 2 runs (85 to 86 atoms): 147 to 349 s each on 8 vCPUs (Intel Xeon).", "r²SCAN+rVV10 points that relax a cluster (first steps chosen on PET-OMat-S v1.0.0, corrected to them), in the DFT code (86 atoms): 67 s on 8 vCPUs (AMD EPYC).", "r²SCAN+rVV10 points that relax a cluster (first steps chosen on PET-MAD-S v1.6.0, corrected to them), in the DFT code, 2 runs (85 to 86 atoms): 84 to 290 s each on 8 vCPUs (AMD EPYC 9755, Intel Xeon).", "r²SCAN+rVV10 points that relax a cluster, with the search for lower states (first steps chosen on PET-MAD-S v1.6.0, corrected to them), in the DFT code, 2 runs (85 to 86 atoms): 310 to 338 s each on 16 vCPUs (AMD EPYC, AMD EPYC 9755).", "r²SCAN+rVV10 points that relax a cluster, with the search for lower states (first steps chosen on PET-OMat-S v1.0.0, corrected to them), in the DFT code (86 atoms): 937 s on 16 vCPUs (Intel Xeon).", "PBEsol points that relax a cluster, with the search for lower states (first steps chosen on PET-MAD-S v1.6.0, corrected to them), in the DFT code (86 atoms): 107 s on 16 vCPUs (AMD EPYC).", "rev-vdW-DF2 points that relax a cluster, with the search for lower states (first steps chosen on PET-MAD-S v1.6.0, corrected to them), in the DFT code (86 atoms): 134 s on 16 vCPUs (AMD EPYC).", "HSE06+D3(BJ) single point of a cluster on its slab, with the search for lower states, in the DFT code, 2 runs (85 to 86 atoms): 34 to 37 s each on one H100.", "r²SCAN+rVV10 single points of a cluster lifted off its slab, with the search for lower states, in the DFT code (2 atoms): 384 s on 8 vCPUs (Intel Xeon).", "r²SCAN+rVV10 relaxation of a clean slab (84 atoms): 147 s on 16 vCPUs (Intel Xeon).", "test of whether clusters break a slab's bonds, on the learned potential PET-MAD-S v1.6.0 (88 atoms): 439 s on 4 vCPUs (AMD EPYC).", "test of whether clusters break a slab's bonds, on the learned potential PET-OMat-S v1.0.0 (88 atoms): 338 s on 4 vCPUs (AMD EPYC).", "drawing of a cluster's random starts, 5 runs (85 to 87 atoms): 2 to 3 s each on 4 vCPUs (AMD EPYC).", "r²SCAN+rVV10 points that relax a cluster, in the DFT code (85 atoms): 88 s on 8 vCPUs (Intel Xeon).", "r²SCAN+rVV10 points that relax a cluster, with the search for lower states, in the DFT code (85 atoms): 269 s on 16 vCPUs (AMD EPYC).", "PBEsol relaxation of a clean slab, 2 runs (84 atoms): 34 to 53 s each on 16 vCPUs (AMD EPYC, Intel Xeon Platinum 8488C).", "PBEsol points that relax a cluster, with the search for lower states, in the DFT code, 3 runs (85 atoms): 118 to 592 s each on 16 vCPUs (AMD EPYC, Intel Xeon).", "rev-vdW-DF2 relaxation of a clean slab, 2 runs (84 atoms): 42 to 206 s each on 16 vCPUs (AMD EPYC, Intel Xeon 6975P-C).", "rev-vdW-DF2 points that relax a cluster, with the search for lower states, in the DFT code (85 atoms): 158 s on 16 vCPUs (AMD EPYC).", "r²SCAN+rVV10 single point of a clean slab, with the search for lower states, in the DFT code (84 atoms): 63 s on 16 vCPUs (AMD EPYC).", "r²SCAN+rVV10 states of a free atom in the DFT code (1 atoms): 242 s on 8 vCPUs (AMD EPYC).", "r²SCAN+rVV10 relaxation of a bulk metal in the DFT code (1 atoms): 12 s on 8 vCPUs (AMD EPYC).", "r²SCAN+rVV10 single point of a clean slab, for its band edges, in the DFT code (84 atoms): 10 s on 32 vCPUs (AMD EPYC).", "PBEsol single point of a clean slab, with the search for lower states, in the DFT code (84 atoms): 29 s on 16 vCPUs (AMD EPYC).", "PBEsol states of a free atom in the DFT code (1 atoms): 33 s on 8 vCPUs (AMD EPYC).", "PBEsol relaxation of a bulk metal in the DFT code (1 atoms): 8 s on 8 vCPUs (AMD EPYC).", "rev-vdW-DF2 single point of a clean slab, with the search for lower states, in the DFT code (84 atoms): 103 s on 16 vCPUs (AMD EPYC 9755).", "rev-vdW-DF2 states of a free atom in the DFT code (1 atoms): 81 s on 8 vCPUs (AMD EPYC).", "rev-vdW-DF2 relaxation of a bulk metal in the DFT code (1 atoms): 10 s on 8 vCPUs (AMD EPYC).", "HSE06+D3(BJ) single point of a clean slab, with the search for lower states, in the DFT code (84 atoms): 336 s on 32 vCPUs (AMD EPYC).", "HSE06+D3(BJ) states of a free atom in the DFT code (1 atoms): 86 s on 8 vCPUs (AMD EPYC).", "HSE06+D3(BJ) single point of a clean slab, for its band edges, in the DFT code (84 atoms): 23 s on 32 vCPUs (AMD EPYC)."]}